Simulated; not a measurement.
{"property": "nucleation of a metal on a surface: a small cluster, flat against heaped", "metal": "Rh", "atoms": 3, "substrate": "β-Si₃N₄(10-10) with 4.5 NH₂ and 4.5 NH per nm²", "series": ["Rh clusters on β-Si₃N₄(10-10) with 4.5 NH₂ and 4.5 NH per nm², by the number of atoms", "Clusters of 3 atoms on β-Si₃N₄(10-10) with 4.5 NH₂ and 4.5 NH per nm², by the metal", "Clusters of 3 Rh atoms, by the substrate"], "slab": "The slab was cut from the bulk crystal, with six planes of Si. Its lowest layers are held at the bulk's places, and their cut bonds are capped with H. Its top was annealed with the learned potential PET-MAD-S 1.6, and r²SCAN+rVV10 then chose among several forms. Its cell has 120 atoms.", "method": "Plane-wave PAW DFT, with a dipole correction, a 2×2 k-mesh and 0.03 eV of Gaussian smearing, from which the energies are extrapolated to none. r²SCAN+rVV10 (cutoff 510 eV) chose the structures. PBEsol (510 eV) and rev-vdW-DF2 (510 eV) relaxed those again wherever they give a value, with no wider search. All are on r²SCAN+rVV10's lattice. In the DFT code each final energy had a search for lower electronic states with collinear spins, which doesn't try every magnetic order. There is no spin–orbit, zero-point or thermal term, and no vibrations were calculated. The free atom is in each method's lowest state, which needn't be the real atom's.", "search": "The learned potentials PET-MAD-S v1.6.0 and PET-OMat-S v1.0.0 (with D3) and a third one relaxed 434 random, grown and altered starts, some of them as deep as the lone adatom, and any that split or came within 4.3 Å of its periodic image was dropped. r²SCAN+rVV10 at 450 eV on a 1×1 k-mesh shifted off Γ began to relax 35 of their low structures, and went on with 7, of which 4 had the full settings. A potential also chose some of the relaxations' steps, but every structure here ends on DFT's own forces (at most 0.06 eV/Å, or 0.08 in the other relaxed methods).", "definitions": "A cluster is heaped if an atom sits on top of others, or stands over 1.2 Å above one and clearly further from the slab, so an upright one counts. Any other is called flat, and can be tilted, puckered or even three-dimensional. Either may be a saddle. One under which a bond of the slab has parted counts apart, as reacted. Reactions, alloying and defects weren't searched for. But for their difference, the energies are of the lower of flat and heaped, and a positive binding is a gain.", "known_errors": "This method missed our own marks against measurements. In r²SCAN+rVV10, dimers' binding on metals had a median error of 47% (0.09 eV; always guessing the measured median gives 34%), too strong in 6 of 14, with the right sign in 10 of 11 changes over 0.1 eV. Lone atoms' binding, nearly all on metals, had a median error of 26% (0.53 eV; always guessing the measured median gives 15%), too strong in 21 of 26, with the right sign in 48 of 62 changes over 0.1 eV. Whether the flat cluster of six is the lower gave the observed wetting in 50 of 59 pairs, and wrongly said 'wets' in 9 and 'does not wet' in 0, while guessing that metals alone are wetted gets 50. No nitride, silica or passivated face was among these. A search of twice the effort from another seed, on 25 random pairs of this sort, ended over 0.1 eV lower for 8 of 129 structures and as much higher for 1 (by at most 1.2 eV, or 11% of that one's binding against free atoms). It found 6 forms that the first hadn't, and missed 3. With a denser mesh (and a metal one layer thicker) or a wider sheet, the binding per atom of 12 clusters of four against free atoms moved by at most 0.09 eV (2%). Heaped less flat moved by at most 0.11 eV (10% of its mean size), but for one case whose new search missed the lowest heap, by 2.0 eV.", "doubts": ["Some of these results are doubtful; see the notes after them."], "note": "Its flat form's atoms differ in height by 0.9 Å, so that form isn't a level layer.", "energies_eV": {"heaped less flat, for the whole cluster (positive if flat is lower)": {"r²SCAN+rVV10": 0.06, "PBEsol": 0.29, "rev-vdW-DF2": 0.03}, "binding per atom, against lone adatoms": {"r²SCAN+rVV10": 0.92, "PBEsol": 0.77, "rev-vdW-DF2": 0.95}, "binding of the last atom, against a lone adatom": {"r²SCAN+rVV10": 1.91, "PBEsol": 1.56, "rev-vdW-DF2": 1.74}, "energy per atom over the bulk metal": {"r²SCAN+rVV10": 2.85, "PBEsol": 2.94, "rev-vdW-DF2": 2.82}, "binding per atom, against free atoms": {"r²SCAN+rVV10": 2.94, "PBEsol": 3.73, "rev-vdW-DF2": 3.29}}, "agreement_on_the_sign": {"heaped less flat, for the whole cluster (positive if flat is lower)": "too close to tell, as a value is within 0.05 eV of zero", "binding per atom, against lone adatoms": "all 3 methods agree"}, "structures_in_r²SCAN+rVV10": {"surface_cell_ang": [[11.56, 0.0], [-1.57, 11.45]], "flat": {"shape": "planar", "raised_atoms": 0, "distances_between_neighbours_ang": [2.37, 2.42, 2.76], "each_atom's_nearest_in_the_slab_ang": ["N 2.30, N 2.41, H 2.52", "N 2.12, N 2.19, Si 2.19", "N 2.17"], "heights_over_the_clean_slab's_highest_atom_but_H_ang": [-0.4, 0.27, 0.53], "largest_move_of_a_slab_atom_but_H_ang": 1.25, "bader_charge_e": -0.35, "atoms'_Hirshfeld_moments_muB": [1.6, 0.1, 1.1], "moment_of_the_cell_muB": 3.0, "highest_filled_and_lowest_empty_level_on_the_mesh_from_the_vacuum_eV": [-3.36, -2.51], "binding_within_the_cluster_lifted_off_and_frozen_eV": 5.48, "binding_of_that_frozen_cluster_to_the_slab_eV": 3.33, "distance_to_its_periodic_image_ang": 9.3, "atoms_from_its_middle_ang": ["Rh -0.76 -1.19 -0.53", "Rh 1.52 0.21 0.14", "Rh -0.75 0.99 0.39"], "nearest_slab_atoms_ang": ["N 2.49 2.09 0.06", "N -0.72 3.10 -0.10", "N 3.53 -0.61 -0.12", "Si 1.75 1.46 -1.65", "N -2.00 -0.56 -2.36", "N 0.18 -2.46 -2.35", "H -2.66 -0.07 -1.75", "H 2.07 2.73 0.72", "H 0.02 3.52 0.45", "H 0.76 -3.04 -1.74", "H 4.17 -0.08 0.47", "H 3.49 2.05 0.24", "H -1.59 3.58 0.19", "H 3.63 -1.57 0.17", "N 0.72 0.40 -2.76", "Si 3.85 -0.43 -1.86", "Si -0.94 0.67 -3.05", "Si 1.21 -1.22 -3.04", "N 3.36 1.13 -2.31", "Si -0.50 3.34 -1.84", "N -1.55 2.23 -2.61", "H -2.67 -3.82 0.36"]}, "heaped": {"shape": "planar", "raised_atoms": 1, "distances_between_neighbours_ang": [2.38, 2.38, 2.41], "each_atom's_nearest_in_the_slab_ang": ["H 2.99, H 3.00, H 3.01, H 3.28", "N 2.15", "N 2.18, N 2.25, H 2.36"], "heights_over_the_clean_slab's_highest_atom_but_H_ang": [1.31, 1.04, -0.6], "largest_move_of_a_slab_atom_but_H_ang": 0.31, "bader_charge_e": -0.22, "atoms'_Hirshfeld_moments_muB": [1.2, 1.0, 0.7], "moment_of_the_cell_muB": 3.0, "highest_filled_and_lowest_empty_level_on_the_mesh_from_the_vacuum_eV": [-3.61, -2.79], "binding_within_the_cluster_lifted_off_and_frozen_eV": 5.65, "binding_of_that_frozen_cluster_to_the_slab_eV": 3.1, "distance_to_its_periodic_image_ang": 9.3, "atoms_from_its_middle_ang": ["Rh -0.26 1.13 0.73", "Rh -0.46 -1.22 0.46", "Rh 0.72 0.09 -1.18"], "nearest_slab_atoms_ang": ["N -1.59 -2.78 -0.52", "N -0.30 1.04 -2.86", "N 1.91 -0.91 -2.80", "H -0.92 1.48 -2.17", "H 2.49 -1.50 -2.20", "H -2.55 -2.63 -0.19", "H -2.96 -0.55 -0.08", "H -1.22 -3.69 -0.23", "H 2.38 2.12 -0.34", "H 0.85 -3.78 -0.09", "H 0.74 3.76 -0.32", "N 2.39 1.88 -3.06", "Si 0.77 2.24 -3.51", "Si 2.96 0.32 -3.49", "Si -1.53 -2.64 -2.27", "Si -1.22 -0.07 -3.84", "Si 0.98 -1.99 -3.83"]}}, "lone_adatom": {"binding_against_the_free_atom_eV": {"r²SCAN+rVV10": 2.02, "PBEsol": 2.96, "rev-vdW-DF2": 2.34}, "in_r²SCAN+rVV10": {"each_atom's_nearest_in_the_slab_ang": ["N 2.17, N 2.19, H 2.21, N 2.30, Si 2.46, H 2.49"], "heights_over_the_clean_slab's_highest_atom_but_H_ang": [-0.72], "largest_move_of_a_slab_atom_but_H_ang": 0.45, "bader_charge_e": -0.09, "atoms'_Hirshfeld_moments_muB": [0.8], "moment_of_the_cell_muB": 1.0, "highest_filled_and_lowest_empty_level_on_the_mesh_from_the_vacuum_eV": [-3.17, -1.4]}}, "free_atom's_unpaired_electrons": {"r²SCAN+rVV10": 3.0, "PBEsol": 3.0, "rev-vdW-DF2": 3.0, "HSE06+D3(BJ)": 3.0}, "bulk_metal_cohesive_energy_eV": {"r²SCAN+rVV10": 5.79, "PBEsol": 6.67, "rev-vdW-DF2": 6.11}, "clean_slab_in_r²SCAN+rVV10": {"band_edges_from_the_vacuum_on_a_2x2_mesh_through_Gamma_eV": [-4.8, -0.71]}, "other_runs": "Those of the lone adatom, the clean slab and the other references are in this pair's record of two atoms, and each smaller cluster's in its own.", "notes_on_the_results": {"doubts": ["The lone adatom lies 0.7 Å below the slab's highest atom but H, and so in the surface or a hollow of it.", "Under the flat cluster of 2, a slab atom over 4.5 Å away moved by 1.3 Å, so its energy may include a change of the surface itself.", "An atom of the flat cluster of 2 lies 0.7 Å below the slab's highest atom but H, and so in the surface or a hollow of it.", "Under the heaped cluster of 2, a slab atom over 4.5 Å away moved by 1.2 Å, so its energy may include a change of the surface itself.", "An atom of the heaped cluster of 2 lies 0.8 Å below the slab's highest atom but H, and so in the surface or a hollow of it.", "Under the flat cluster, a slab atom over 4.5 Å away moved by 1.0 Å, so its energy may include a change of the surface itself.", "The program questioned the state or energy of the heaped cluster in r²SCAN+rVV10 (unconfirmed_state)."]}, "run_times": ["relaxations with a learned potential, and not DFT, 4 runs (123 atoms): 1 to 25 s each on one shared H100.", "search for a cluster's structures on the learned potential PET-MAD-S v1.6.0 (123 atoms): 846 s on 8 vCPUs (Intel Xeon).", "search for a cluster's structures on the learned potential PET-OMat-S v1.0.0 (123 atoms): 594 s on 8 vCPUs (AMD EPYC).", "r²SCAN+rVV10 points of a first look at a cluster, in the DFT code, 11 runs (123 atoms): 137 to 276 s each on 8 vCPUs (AMD EPYC, Intel Xeon).", "r²SCAN+rVV10 points of a first look at a cluster (first steps chosen on PET-MAD-S v1.6.0, corrected to them), in the DFT code, 8 runs (123 atoms): 157 to 536 s each on 8 vCPUs (AMD EPYC, Intel Xeon).", "r²SCAN+rVV10 points of a first look at a cluster (first steps chosen on PET-OMat-S v1.0.0, corrected to them), in the DFT code, 5 runs (123 atoms): 130 to 437 s each on 8 vCPUs (AMD EPYC, Intel Xeon).", "r²SCAN+rVV10 points that relax a cluster (first steps chosen on PET-MAD-S v1.6.0, corrected to them), in the DFT code (123 atoms): 602 s on 8 vCPUs (Intel Xeon).", "r²SCAN+rVV10 points that relax a cluster (first steps chosen on PET-OMat-S v1.0.0, corrected to them), in the DFT code (123 atoms): 182 s on 8 vCPUs (AMD EPYC).", "r²SCAN+rVV10 points that relax a cluster, in the DFT code, 5 runs (123 atoms): 75 to 848 s each on 8 vCPUs (AMD EPYC, Intel Xeon).", "r²SCAN+rVV10 points that relax a cluster, with the search for lower states (first steps chosen on PET-MAD-S v1.6.0, corrected to them), in the DFT code (123 atoms): 387 s on 16 vCPUs (AMD EPYC).", "r²SCAN+rVV10 points that relax a cluster, with the search for lower states (first steps chosen on PET-OMat-S v1.0.0, corrected to them), in the DFT code (123 atoms): 261 s on 16 vCPUs (AMD EPYC).", "r²SCAN+rVV10 points that relax a cluster, with the search for lower states, in the DFT code, 2 runs (123 atoms): 476 to 4,081 s each on 16 vCPUs (AMD EPYC, Intel Xeon).", "search for a cluster's structures at the lone adatom's depth, on the learned potential PET-MAD-S v1.6.0, 3 runs (123 atoms): 210 to 462 s each on 16 vCPUs (AMD EPYC, Intel Xeon).", "search for a cluster's structures at the lone adatom's depth, on the learned potential PET-OMat-S v1.0.0, 3 runs (123 atoms): 218 to 251 s each on 16 vCPUs (AMD EPYC).", "r²SCAN+rVV10 points of a first look at a cluster (first steps chosen on PET-MAD-S v1.6.0, corrected to them), in the DFT code, 5 runs (123 atoms): 24 to 46 s each on one H100.", "r²SCAN+rVV10 points of a first look at a cluster (first steps chosen on PET-OMat-S v1.0.0, corrected to them), in the DFT code, 5 runs (123 atoms): 24 to 42 s each on one H100.", "PBEsol points that relax a cluster, with the search for lower states (first steps chosen on PET-MAD-S v1.6.0, corrected to them), in the DFT code (123 atoms): 1,312 s on 16 vCPUs (Intel Xeon).", "rev-vdW-DF2 points that relax a cluster, with the search for lower states (first steps chosen on PET-MAD-S v1.6.0, corrected to them), in the DFT code (123 atoms): 1,188 s on 16 vCPUs (Intel Xeon).", "r²SCAN+rVV10 single points of a cluster lifted off its slab, with the search for lower states, in the DFT code, 2 runs (3 atoms): 279 to 338 s each on 8 vCPUs (AMD EPYC, Intel Xeon).", "PBEsol points that relax a cluster, with the search for lower states, in the DFT code (123 atoms): 2,032 s on 16 vCPUs (Intel Xeon).", "rev-vdW-DF2 points that relax a cluster, with the search for lower states, in the DFT code (123 atoms): 727 s on 16 vCPUs (AMD EPYC)."]}